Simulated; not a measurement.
{"series": "Selective deposition: MoO₂Cl₂ [dichlorodioxomolybdenum] on a layer of EtOH [ethanol] on each surface", "what_changes": "the surface", "about": "These values are gathered from the members' own records, and the series may have further members that aren't given here. A pair of members is compared in the methods that have both. The methods disagree on it if two put it in opposite orders, each by more than any stated margin, and it's otherwise too close to tell if one is within that margin. Signs are counted likewise. A percentage is null where the mean size is within the margin. Agreement between methods doesn't show that they're right.", "quantities": [{"quantity": "the whole precursor's adsorption energy on the full layer, in eV", "methods_and_checks": ["Plane-wave PAW DFT on slabs in the DFT code. Learned potentials proposed the structures, r²SCAN+rVV10 converged them, and any other method is a single point on those. Energies have no zero-point terms. Each member has the fastest of its searched reactions, by transition-state theory at 250 °C and 10 Pa, so the sort can change along the series. A product can fall back until its by-product leaves, or until a further step uses it up, which is assumed to take a second. An H atom that splits off an arriving molecule on a metal is assumed not to return. The layer is one packing in a small periodic cell, on an ideal slab, and a missing molecule repeats in every cell. A real layer has a range of gaps, and boundaries and dirt, and can spread aside to make room. A co-reactant can also change it, as by hydrolysing a silane's remaining ligands. So these numbers don't say whether a real film grows. No barrier in a layer has been checked against a measurement. Forty cases on layers were searched again, from another seed and with twice the effort. In r²SCAN+rVV10, 76 bound states moved by 0.06 eV on average (5% of the binding), and three were lower by 0.2 to 0.9 eV. 126 reactions' tops moved by 0.15 eV (13% of their mean distance from the gas's level): 12 were lower by 0.2 to 1.3 eV, and 14 higher by 0.2 to 1.0. So the fastest rate at 250 °C moved over a hundredfold on 17 of 75 faces. Both searches share their potentials and their rules for sites, and can miss the same path. These are calculated steps on ideal slabs, and no forecast of whether or where a film grows, even where the methods agree. A rule that we built on such steps called 22 of 50 published cases of selective deposition rightly (44%), where always saying “no selectivity” gets 25."], "members": [{"member": "amorphous Al₂O₃ with 7.2 OH per nm²", "r²SCAN+rVV10": -0.9, "rev-vdW-DF2": -0.65, "optB88-vdW": -0.91, "HSE06-D3(BJ)": -0.94, "ωB97M-V": -0.99}, {"member": "amorphous MoO₃ with 4.1 OH per nm² (a model of molybdenum's native oxide)", "r²SCAN+rVV10": -0.85, "rev-vdW-DF2": -0.64, "optB88-vdW": -0.86, "HSE06-D3(BJ)": -0.84, "ωB97M-V": -0.74}, {"member": "amorphous SiO₂ with 4.1 OH per nm²", "r²SCAN+rVV10": -0.82, "rev-vdW-DF2": -0.63, "optB88-vdW": -0.91, "HSE06-D3(BJ)": -0.88, "ωB97M-V": -0.91}, {"member": "amorphous Ta₂O₅ with 4.7 OH per nm²", "r²SCAN+rVV10": -0.89, "rev-vdW-DF2": -0.66, "optB88-vdW": -0.91, "HSE06-D3(BJ)": -0.93, "ωB97M-V": -0.98}, {"member": "amorphous TiO₂ with 4.1 OH per nm²", "r²SCAN+rVV10": -1.1, "rev-vdW-DF2": -0.87, "optB88-vdW": -1.08, "HSE06-D3(BJ)": -1.09, "ωB97M-V": -1.0}, {"member": "amorphous WO₃ with 4.1 OH per nm² (a model of tungsten's native oxide)", "r²SCAN+rVV10": -0.76, "rev-vdW-DF2": -0.61, "optB88-vdW": -0.82, "HSE06-D3(BJ)": -0.89, "ωB97M-V": -0.8}, {"member": "bare C54-TiSi₂(001)", "note": "It binds more strongly beyond a barrier to its entry.", "r²SCAN+rVV10": -0.56, "rev-vdW-DF2": -0.54, "optB88-vdW": -0.68}, {"member": "bare Co(0001)", "note": "It binds more strongly beyond a barrier to its entry. It's held by a transfer of charge, with no bond, and so this depends on its coverage.", "r²SCAN+rVV10": -0.82, "rev-vdW-DF2": -0.69, "optB88-vdW": -0.87}, {"member": "bare Cu(111)", "r²SCAN+rVV10": -2.03, "rev-vdW-DF2": -1.38, "optB88-vdW": -1.58}, {"member": "bare Mo(110)", "note": "It binds more strongly beyond a barrier to its entry. It's held by a transfer of charge, with no bond, and so this depends on its coverage.", "r²SCAN+rVV10": -1.24, "rev-vdW-DF2": -1.04, "optB88-vdW": -1.24}, {"member": "bare Ru(0001)", "note": "It's held by a transfer of charge, with no bond, and so this depends on its coverage.", "r²SCAN+rVV10": -0.72, "rev-vdW-DF2": -0.64, "optB88-vdW": -0.81}, {"member": "bare TiN(100)", "note": "It's held by a transfer of charge, with no bond, and so this depends on its coverage.", "r²SCAN+rVV10": -0.67, "rev-vdW-DF2": -0.56, "optB88-vdW": -0.74}, {"member": "bare cubic TaN(100), distorted", "note": "Our TaN(100) has only three planes, which may be too few. ", "r²SCAN+rVV10": -0.66, "rev-vdW-DF2": -0.56, "optB88-vdW": -0.75}, {"member": "hydroxylated monoclinic ZrO₂(-111), with 4.5 bridging OH per nm²", "r²SCAN+rVV10": -1.98, "rev-vdW-DF2": -1.45, "optB88-vdW": -1.68, "HSE06-D3(BJ)": -2.08, "ωB97M-V": -2.13}, {"member": "wurtzite CoO(0001) with 5.7 bridging OH per nm² (a model of cobalt's native oxide)", "note": "On the cobalt oxide, rev-vdW-DF2 and optB88-vdW nearly close the slab's gap (to 0.1 and 0.2 eV, against 0.9 in r²SCAN+rVV10 and 2.6 in HSE06-D3(BJ)), so their values there deserve less trust. For two layers' loss by heat they put the products 0.4 to 1.1 eV (18 to 36%) below r²SCAN+rVV10's, where HSE06-D3(BJ) put them 0.3 eV above.", "r²SCAN+rVV10": -0.54, "rev-vdW-DF2": -0.51, "optB88-vdW": -0.65, "HSE06-D3(BJ)": -0.26}]}, {"quantity": "the energy of the fastest reaction's top on the full layer, from the reactants, in eV"}, {"quantity": "the whole precursor's adsorption energy on the layer with one molecule missing, in eV", "methods_and_checks": ["Plane-wave PAW DFT on slabs in the DFT code. Learned potentials proposed the structures, r²SCAN+rVV10 converged them, and any other method is a single point on those. Energies have no zero-point terms. Each member has the fastest of its searched reactions, by transition-state theory at 250 °C and 10 Pa, so the sort can change along the series. A product can fall back until its by-product leaves, or until a further step uses it up, which is assumed to take a second. An H atom that splits off an arriving molecule on a metal is assumed not to return. The layer is one packing in a small periodic cell, on an ideal slab, and a missing molecule repeats in every cell. A real layer has a range of gaps, and boundaries and dirt, and can spread aside to make room. A co-reactant can also change it, as by hydrolysing a silane's remaining ligands. So these numbers don't say whether a real film grows. No barrier in a layer has been checked against a measurement. Forty cases on layers were searched again, from another seed and with twice the effort. In r²SCAN+rVV10, 76 bound states moved by 0.06 eV on average (5% of the binding), and three were lower by 0.2 to 0.9 eV. 126 reactions' tops moved by 0.15 eV (13% of their mean distance from the gas's level): 12 were lower by 0.2 to 1.3 eV, and 14 higher by 0.2 to 1.0. So the fastest rate at 250 °C moved over a hundredfold on 17 of 75 faces. Both searches share their potentials and their rules for sites, and can miss the same path. These are calculated steps on ideal slabs, and no forecast of whether or where a film grows, even where the methods agree. A rule that we built on such steps called 22 of 50 published cases of selective deposition rightly (44%), where always saying “no selectivity” gets 25."], "members": [{"member": "amorphous Al₂O₃ with 7.2 OH per nm²", "r²SCAN+rVV10": -0.95, "rev-vdW-DF2": -0.82, "optB88-vdW": -1.03, "HSE06-D3(BJ)": -0.94}, {"member": "amorphous MoO₃ with 4.1 OH per nm² (a model of molybdenum's native oxide)", "r²SCAN+rVV10": -0.8, "rev-vdW-DF2": -0.62, "optB88-vdW": -0.88, "HSE06-D3(BJ)": -0.78, "ωB97M-V": -0.74}, {"member": "amorphous SiO₂ with 4.1 OH per nm²", "r²SCAN+rVV10": -0.85, "rev-vdW-DF2": -0.69, "optB88-vdW": -0.92, "HSE06-D3(BJ)": -0.92, "ωB97M-V": -0.91}, {"member": "amorphous Ta₂O₅ with 4.7 OH per nm²", "r²SCAN+rVV10": -1.22, "rev-vdW-DF2": -0.9, "optB88-vdW": -1.16, "HSE06-D3(BJ)": -1.0, "ωB97M-V": -1.16}, {"member": "amorphous TiO₂ with 4.1 OH per nm²", "r²SCAN+rVV10": -1.5, "rev-vdW-DF2": -1.2, "optB88-vdW": -1.41, "HSE06-D3(BJ)": -1.52, "ωB97M-V": -1.36}, {"member": "amorphous WO₃ with 4.1 OH per nm² (a model of tungsten's native oxide)", "r²SCAN+rVV10": -0.76, "rev-vdW-DF2": -0.56, "optB88-vdW": -0.77, "HSE06-D3(BJ)": -0.86, "ωB97M-V": -0.81}, {"member": "bare C54-TiSi₂(001)", "r²SCAN+rVV10": -1.93, "rev-vdW-DF2": -1.58, "optB88-vdW": -1.87}, {"member": "bare Co(0001)", "r²SCAN+rVV10": -2.49, "rev-vdW-DF2": -1.9, "optB88-vdW": -2.04}, {"member": "bare Cu(111)", "r²SCAN+rVV10": -1.88, "rev-vdW-DF2": -1.25, "optB88-vdW": -1.4}, {"member": "bare Mo(110)", "r²SCAN+rVV10": -4.48, "rev-vdW-DF2": -3.81, "optB88-vdW": -3.86}, {"member": "bare Ru(0001)", "note": "It binds more strongly beyond a barrier to its entry. It's held by a transfer of charge, with no bond, and so this depends on its coverage.", "r²SCAN+rVV10": -0.69, "rev-vdW-DF2": -0.6, "optB88-vdW": -0.76}, {"member": "bare TiN(100)", "r²SCAN+rVV10": -4.07, "rev-vdW-DF2": -3.37, "optB88-vdW": -3.64}, {"member": "bare W(110)", "note": "It's held by a transfer of charge, with no bond, and so this depends on its coverage.", "r²SCAN+rVV10": -1.15, "rev-vdW-DF2": -0.97, "optB88-vdW": -1.18}, {"member": "hydroxylated monoclinic ZrO₂(-111), with 4.5 bridging OH per nm²", "r²SCAN+rVV10": -2.21, "rev-vdW-DF2": -1.69, "optB88-vdW": -1.91, "HSE06-D3(BJ)": -2.33, "ωB97M-V": -2.36}, {"member": "wurtzite CoO(0001) with 5.7 bridging OH per nm² (a model of cobalt's native oxide)", "note": "It binds more strongly beyond a barrier to its entry. It's held by a transfer of charge, with no bond, and so this depends on its coverage. On the cobalt oxide, rev-vdW-DF2 and optB88-vdW nearly close the slab's gap (to 0.1 and 0.2 eV, against 0.9 in r²SCAN+rVV10 and 2.6 in HSE06-D3(BJ)), so their values there deserve less trust. For two layers' loss by heat they put the products 0.4 to 1.1 eV (18 to 36%) below r²SCAN+rVV10's, where HSE06-D3(BJ) put them 0.3 eV above.", "r²SCAN+rVV10": -0.66, "rev-vdW-DF2": -0.58, "optB88-vdW": -0.73, "HSE06-D3(BJ)": -0.29}]}, {"quantity": "the energy of the fastest reaction's top on the layer with one molecule missing, from the reactants, in eV"}]}